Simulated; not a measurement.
{"subject": "Segregation of Hf to the (11-21)[1-100] symmetric tilt boundary of Ru (hcp)", "series": ["Guests at the (11-21)[1-100] symmetric tilt boundary of Ru (hcp), in which the guest changes", "Hf at the grain boundaries of Ru (hcp), in which the boundary changes", "Hf at the (11-21)[1-100] symmetric tilt boundary of hcp metals, in which the host changes"], "method": "Plane-wave PAW r²SCAN, at a cutoff of 450 eV, with no spin–orbit coupling, zero-point energy or entropy. The periodic cell has 160 sites and one guest for every 0.84 nm² of the boundary, 9.4 Å from its images. Its size is fixed, and its second boundary, whose atoms are held, is 12.9 Å away. The learned potential PET-MAD proposed forms at the boundary from 21 starts. r²SCAN relaxed 6 of those forms, mostly the likeliest to be lowest. The perfect crystal, in a cell of 96 sites, was searched likewise. The starts had the guest both on sites and in holes, and an atom that it replaces goes to the perfect crystal. A guest beside a vacancy wasn't tried, and a large one may lie lower there. Relaxations ran to 0.015 eV/Å, looser than the program's default, on 5 k-points with a Gaussian smearing of 0.25 eV. Each energy is a single point on 29 k-points, at a smearing of 0.15 eV, with a search for lower electronic states, extrapolated to no smearing. In those the program solves a few k-points and interpolates to the rest, which isn't its default, and the search's trials take a coarser mesh. The other cells' meshes are about as dense. The other methods are such single points on r²SCAN's lowest structures, scaled to their own volume of Ru: PBEsol (360 eV, lengths × 0.9954) and RPBE (360 eV, lengths × 1.0116). Neighbours are an element's atoms up to 1.25 times as far as its nearest. A segregation energy is a form's energy less that of the guest's lowest form in the perfect crystal, so a negative one means that the boundary binds it. Whether the guest would dissolve or precipitate isn't tested.", "known_errors": "In our tests on 14 cases in metals, twice the area moved the lowest segregation energy by 0.04 eV on average (6% of the mean size, and at most 0.20 eV), and the change in the work of separation by 0.05 eV on average (5% of the mean size, and at most 0.39 eV). Harder searches on other potentials found a form over 0.05 eV lower, in the bulk or at the boundary, in none of 40 random cases, and on the faces in 1 of 40.", "lab_check": "This sort missed its lab check, of segregation energies in metals. Differences between guests' enthalpies in one metal were off by 0.43 eV, or 139% of their measured size. The median of three of our higher-energy boundaries stood for a polycrystal. Ours is the lowest site's energy at 0 K, while a measurement is made hot, and averages over many sites.", "clean_boundary": {"method": "r²SCAN", "crystal": "hcp", "disorientation_deg": 35.21, "energy_J_m2": 0.995, "excess_volume_A": 0.05, "work_of_separation_J_m2": 6.13, "roomiest_hole_radius_A": 1.89, "roomiest_hole_radius_in_the_bulk_A": 1.89, "repeat_in_coincidence_cells": 1, "found_by": "A search of 2,897 trials on interatomic potentials, ranked by the learned PET-MAD, varied the grains' slide, the boundary's number of atoms and its repeat, at the crystal's composition. r²SCAN relaxed the lowest candidates, and this is the lowest of those that ended soundly, or the simplest that ties with it."}, "in_the_perfect_crystal": [{"form": "in place of Ru", "r²SCAN": {"site_without_the_guest": {"neighbours": "12 Ru at a mean 2.67 Å", "Voronoi_volume_A3": 13.5}, "guest_to_neighbours_A": {"Ru": [2.71, 2.71, 2.71, 2.71, 2.71, 2.71, 2.76, 2.76, 2.76, 2.76, 2.76, 2.76]}, "guest_Voronoi_volume_A3": 14.4, "largest_move_of_the_host_A": 0.06, "guest_Bader_charge_e": 1.61, "guest_Hirshfeld_moment_muB": 0.0}, "PBEsol": {"guest_Hirshfeld_moment_muB": 0.0}, "RPBE": {"guest_Hirshfeld_moment_muB": 0.0}}], "at_the_boundary": [{"form": "in place of Ru, 1.3 Å from the plane (the roomiest site)", "such_places_per_nm2": 9.55, "r²SCAN": {"site_without_the_guest": {"neighbours": "12 Ru at a mean 2.70 Å", "Voronoi_volume_A3": 13.7}, "guest_to_neighbours_A": {"Ru": [2.61, 2.63, 2.64, 2.69, 2.72, 2.73, 2.75, 2.8, 2.8, 2.82, 2.94, 3.11]}, "guest_Voronoi_volume_A3": 14.7, "largest_move_of_the_host_A": 0.19, "guest_Bader_charge_e": 1.61, "guest_Hirshfeld_moment_muB": 0.0, "segregation_energy_eV": -0.5}, "PBEsol": {"guest_Hirshfeld_moment_muB": 0.0}, "RPBE": {"guest_Hirshfeld_moment_muB": 0.0}}, {"form": "in place of Ru, 0.7 Å from the plane", "such_places_per_nm2": 9.55, "r²SCAN": {"site_without_the_guest": {"neighbours": "12 Ru at a mean 2.71 Å", "Voronoi_volume_A3": 13.7}, "guest_to_neighbours_A": {"Ru": [2.58, 2.65, 2.65, 2.7, 2.71, 2.73, 2.76, 2.77, 2.79, 2.85, 2.97, 3.06]}, "guest_Voronoi_volume_A3": 14.7, "largest_move_of_the_host_A": 0.14, "guest_Bader_charge_e": 1.6, "guest_Hirshfeld_moment_muB": 0.0, "segregation_energy_eV": -0.45}}, {"form": "in place of Ru, on the plane", "such_places_per_nm2": 4.77, "r²SCAN": {"site_without_the_guest": {"neighbours": "12 Ru at a mean 2.70 Å", "Voronoi_volume_A3": 13.7}, "guest_to_neighbours_A": {"Ru": [2.61, 2.62, 2.67, 2.67, 2.7, 2.7, 2.78, 2.78, 2.8, 2.8, 2.94, 2.94]}, "guest_Voronoi_volume_A3": 14.6, "largest_move_of_the_host_A": 0.09, "guest_Bader_charge_e": 1.58, "guest_Hirshfeld_moment_muB": 0.0, "segregation_energy_eV": -0.31}}, {"form": "in place of Ru, 1.9 Å from the plane", "such_places_per_nm2": 9.55, "r²SCAN": {"site_without_the_guest": {"neighbours": "12 Ru at a mean 2.68 Å", "Voronoi_volume_A3": 13.6}, "guest_to_neighbours_A": {"Ru": [2.65, 2.66, 2.67, 2.72, 2.72, 2.72, 2.74, 2.76, 2.79, 2.81, 2.89, 2.89]}, "guest_Voronoi_volume_A3": 14.6, "largest_move_of_the_host_A": 0.23, "guest_Bader_charge_e": 1.6, "guest_Hirshfeld_moment_muB": 0.0, "segregation_energy_eV": -0.31}}, {"form": "in place of Ru, 2.6 Å from the plane (the tightest site)", "such_places_per_nm2": 9.55, "r²SCAN": {"site_without_the_guest": {"neighbours": "12 Ru at a mean 2.67 Å", "Voronoi_volume_A3": 13.4}, "guest_to_neighbours_A": {"Ru": [2.69, 2.7, 2.7, 2.71, 2.71, 2.72, 2.72, 2.75, 2.77, 2.79, 2.79, 2.79]}, "guest_Voronoi_volume_A3": 14.5, "largest_move_of_the_host_A": 0.16, "guest_Bader_charge_e": 1.6, "guest_Hirshfeld_moment_muB": 0.0, "segregation_energy_eV": -0.13}}, {"form": "in place of Ru, 3.2 Å from the plane", "such_places_per_nm2": 9.55, "r²SCAN": {"site_without_the_guest": {"neighbours": "12 Ru at a mean 2.67 Å", "Voronoi_volume_A3": 13.4}, "guest_to_neighbours_A": {"Ru": [2.67, 2.7, 2.7, 2.71, 2.71, 2.72, 2.72, 2.77, 2.77, 2.78, 2.79, 2.8]}, "guest_Voronoi_volume_A3": 14.5, "largest_move_of_the_host_A": 0.2, "guest_Bader_charge_e": 1.61, "guest_Hirshfeld_moment_muB": 0.0, "segregation_energy_eV": -0.07}}], "lowest_form": {"segregation_energy_eV": {"r²SCAN": -0.5, "PBEsol": -0.52, "RPBE": -0.46}, "agreement": "The methods agree on the sign. In r²SCAN, PBEsol and RPBE the boundary binds the guest. They span 0.06 eV, or 12% of the largest."}, "cohesion": {"method": "The cell is parted at the weakest cut that was found for the clean boundary (others may be as weak) by 13 Å of vacuum, with a dipole correction, and relaxed. The change in the work of separation is the guest's energy on the faces less that in its lowest form at the boundary (Rice and Wang's measure), so a positive one strengthens it and a negative one embrittles it. This is ideal brittle parting, with no plasticity, and it matters only as far as the guest gathers there. r²SCAN relaxed 5 of the potential's forms on the faces.", "lab_check": "This sort passed its lab check, of the sign of a guest's effect on cohesion in metals. Most of those measurements are loose, and the size of the change is unchecked.", "doubts": ["Some of these results are doubtful; see the notes after them."], "with_the_guest_in_its_lowest_form_on_or_just_under_either_face": {"form": "in place of Ru, 0.2 Å beyond the outermost plane of a face", "r²SCAN": {"site_without_the_guest": {"neighbours": "6 Ru at a mean 2.59 Å"}, "guest_to_neighbours_A": {"Ru": [2.61, 2.65, 2.69, 2.73, 2.74, 2.86]}, "largest_move_of_the_host_A": 0.09, "guest_Bader_charge_e": 1.38, "guest_Hirshfeld_moment_muB": 0.01, "change_in_work_function_eV": -0.35, "segregation_energy_eV": -1.42}, "PBEsol": {"guest_Hirshfeld_moment_muB": 0.0}, "RPBE": {"guest_Hirshfeld_moment_muB": 0.0}, "change_in_work_of_separation_eV_per_guest": {"r²SCAN": -0.92, "PBEsol": -1.16, "RPBE": -0.84}, "at_this_coverage": {"r²SCAN": {"J_m2": -0.18, "percent_of_the_clean_work": -2.9}}, "agreement": "The methods agree on the sign. In r²SCAN, PBEsol and RPBE it lowers the work of separation of the boundary. They span 0.32 eV, or 28% of the largest."}, "with_the_guest_left_where_that_cut_finds_it": {"form": "in place of Ru, 0.3 Å beneath the outermost plane of a face, though open to the vacuum", "r²SCAN": {"site_without_the_guest": {"neighbours": "8 Ru at a mean 2.63 Å"}, "guest_to_neighbours_A": {"Ru": [2.64, 2.7, 2.72, 2.74, 2.74, 2.8, 2.82, 2.88]}, "largest_move_of_the_host_A": 0.19, "guest_Bader_charge_e": 1.49, "guest_Hirshfeld_moment_muB": 0.08, "change_in_work_function_eV": -0.1, "segregation_energy_eV": -1.11}, "PBEsol": {"guest_Hirshfeld_moment_muB": 0.0}, "RPBE": {"guest_Hirshfeld_moment_muB": 0.0}, "change_in_work_of_separation_eV_per_guest": {"r²SCAN": -0.61, "PBEsol": -0.78, "RPBE": -0.58}, "at_this_coverage": {"r²SCAN": {"J_m2": -0.12, "percent_of_the_clean_work": -1.9}}, "agreement": "The methods agree on the sign. In r²SCAN, PBEsol and RPBE it lowers the work of this parting, which isn't the easiest. They span 0.20 eV, or 26% of the largest."}, "notes_on_the_results": {"doubts": ["In r²SCAN, on the faces, the cell without the guest is magnetic, which may be an artefact."]}}, "structure": {"about": "The lowest form at the boundary, relaxed in r²SCAN, in Å, from the guest outwards. The boundary is normal to z.", "cell": [[9.367, 0.0, 0.0], [-4.684, 8.943, 0.0], [0.0, 0.0, 25.881]], "atoms": "Hf 0.00 0.00 0.00; Ru 2.26 0.27 1.28; Ru -1.48 -2.10 0.58; Ru -1.52 2.04 -0.72; Ru -0.32 -0.08 2.67; Ru 0.86 1.63 -2.00; Ru -2.33 -0.45 -1.36; Ru 0.87 -2.52 -0.69; Ru 0.06 -0.87 -2.66; Ru 1.03 2.53 0.62; Ru 2.42 -0.44 -1.37; Ru -2.60 0.27 1.35; Ru 1.17 -2.07 2.00; Ru -1.15 2.36 1.96; Ru -1.50 1.17 -3.26; Ru -1.49 -2.86 -1.99; Ru 3.21 1.97 -0.69; Ru 3.24 -2.05 0.53; Ru 1.19 1.95 3.22; Ru 0.03 4.02 -1.33; Ru -1.16 -2.52 3.23; Ru -0.13 -4.20 1.27; Ru 2.03 -0.46 3.89; Ru -3.78 2.43 0.56; Ru -3.55 -2.08 2.01; Ru -3.83 1.59 -1.98; Ru -4.66 -0.03 -0.07; Ru -2.29 -1.27 -3.92; Ru 0.84 0.77 -4.57; Ru 3.18 1.18 -3.28; Ru -2.65 -0.46 3.89; Ru 0.84 -3.30 -3.28; Ru 3.18 -2.89 -1.99; Ru 2.40 -1.27 -3.93; Ru -1.12 1.58 4.53; Ru -2.28 -4.46 -0.12; Ru -2.32 4.44 -0.07; Ru -2.28 3.63 -2.65; Ru 0.05 3.21 -3.93; Ru 2.41 3.64 -2.63; Ru 4.40 -0.04 2.63; Ru -3.47 1.98 3.24; Ru -0.33 -0.89 5.18; Ru 3.53 -2.50 3.24; Ru 0.05 -1.68 -5.21; Ru 4.73 -0.87 -2.62; Ru 2.02 4.41 2.59; Ru 1.22 -2.91 4.52; Ru -0.31 4.01 3.87; Ru -2.62 4.41 2.60; Ru 3.57 1.57 4.52; Ru -3.84 0.76 -4.57; Ru -1.50 0.36 -5.85; Ru 1.23 1.15 5.82; Ru -1.50 -3.71 -4.58; Ru 5.55 -2.49 -0.67; Ru 4.47 -4.19 1.32; Ru -4.67 4.03 -1.35; Ru -2.29 2.79 -5.21; Ru 2.39 2.80 -5.21; Ru 2.01 3.58 5.15; Ru -5.87 2.42 1.99; Ru 3.18 0.36 -5.84; Ru 3.18 -3.72 -4.57; Ru -1.11 -3.32 5.82; Ru 4.35 -0.88 5.18; Ru -2.67 3.59 5.17; Ru -4.62 3.20 -3.93; Ru -3.45 1.15 5.82; Ru 2.02 -1.29 6.46; Ru 0.05 2.39 -6.49; Ru -2.67 -1.29 6.47; Ru 0.84 -0.06 -7.14; Ru -2.29 -2.08 -6.49; Ru 0.84 -4.12 -5.85; Ru -0.33 3.18 6.47; Ru 5.52 -3.30 -3.28; Ru 2.40 -2.09 -6.49; Ru -1.11 0.74 7.11; Ru 4.74 -1.68 -5.22; Ru -4.99 4.01 3.88; Ru 3.58 -3.32 5.81; Ru -0.32 -1.70 7.75; Ru 5.91 -2.91 4.52; Ru 3.57 0.74 7.11; Ru -3.85 -0.06 -7.14; Ru 1.23 -3.73 7.11; Ru 0.06 -2.50 -7.79; Ru -4.63 2.38 -6.49; Ru -2.28 1.97 -7.79; Ru 2.40 1.97 -7.79; Ru 2.02 2.78 7.74; Ru 1.23 0.34 8.38; Ru -1.51 4.41 -7.14; Ru -1.50 -0.48 -8.43; Ru -2.66 2.78 7.74; Ru -5.01 3.18 6.46; Ru 3.18 -0.48 -8.43; Ru 5.52 -4.11 -5.85; Ru 4.36 -1.70 7.75; Ru -3.45 0.34 8.38; Ru 0.02 1.54 -9.07; Ru -0.32 2.37 9.02; Ru 0.84 3.99 -8.43; Ru -1.11 -4.13 8.38; Ru 4.74 -2.50 -7.79; Ru 2.02 -2.10 9.03; Ru -2.67 -2.10 9.02; Ru -1.10 -0.07 9.68; Ru 0.87 -0.88 -9.73; Ru -2.32 -2.93 -9.07; Ru 2.36 -2.93 -9.07; Ru 5.91 -3.73 7.11; Ru 3.57 -4.13 8.38; Ru -3.85 3.99 -8.43; Ru -4.66 1.54 -9.07; Ru 3.58 -0.07 9.67; Ru -6.19 4.41 -7.14; Ru -1.47 3.59 -9.73; Ru -3.81 -0.88 -9.73; Ru -5.01 2.37 9.03; Ru -0.33 -2.51 10.33; Ru -2.32 1.14 -10.34; Ru 2.37 1.14 -10.34; Ru 1.24 4.40 9.67; Ru 2.02 1.96 10.33; Ru -2.67 1.96 10.33; Ru 0.02 -3.33 -10.34; Ru 1.23 -0.49 10.96; Ru -1.44 -1.31 -10.95; Ru -3.45 4.40 9.67; Ru 0.90 3.16 -10.95; Ru 4.36 -2.51 10.33; Ru 3.24 -1.31 -10.95; Ru -3.45 -0.49 10.96; Ru -0.13 0.83 -11.67; Ru -0.29 1.54 11.60; Ru -1.11 3.98 10.96; Ru 4.71 -3.33 -10.34; Ru -3.79 3.16 -10.95; Ru -6.15 3.59 -9.73; Ru 2.05 -2.93 11.60; Ru -2.63 -2.93 11.60; Ru -1.14 -0.88 12.26; Ru 2.21 -3.64 -11.67; Ru -2.48 -3.64 -11.67; Ru 1.17 -1.31 -12.40; Ru -4.82 0.83 -11.67; Ru -4.98 1.54 11.60; Ru 3.54 -0.88 12.26; Ru 1.20 3.59 12.26; Ru -1.17 3.16 -12.40; Ru -3.51 -1.31 -12.40; Ru -5.79 3.98 10.96; Ru 2.05 1.14 12.87; Ru -2.63 1.14 12.87; Ru -3.48 3.59 12.26; Ru -0.29 -3.33 12.87; Ru 4.39 -3.33 12.87; Ru -5.85 3.16 -12.40"}, "run_times": ["relaxations with the learned potential PET-MAD, which propose the guest's sites, 3 runs (96 to 160 atoms): 143 to 351 s each on 16 vCPUs (AMD EPYC, Intel Xeon).", "r²SCAN relaxation, 4 runs (96 to 97 atoms): 79 to 645 s each on 8 vCPUs (AMD EPYC, Intel Xeon).", "r²SCAN single point, with a search for lower electronic states, in the DFT code, 2 runs (96 atoms): 659 to 1,134 s each on 8 vCPUs (AMD EPYC, Intel Xeon).", "PBEsol stresses of the perfect crystal, for its lattice, in the DFT code (2 atoms): 13 s on 16 vCPUs (AMD EPYC).", "PBEsol single point, with a search for lower electronic states, in the DFT code, 2 runs (96 atoms): 295 to 544 s each on 8 vCPUs (AMD EPYC, Intel Xeon).", "RPBE stresses of the perfect crystal, for its lattice, in the DFT code (2 atoms): 13 s on 16 vCPUs (AMD EPYC).", "RPBE single point, with a search for lower electronic states, in the DFT code, 2 runs (96 atoms): 255 to 431 s each on 8 vCPUs (AMD EPYC, Intel Xeon).", "r²SCAN relaxation, 3 runs (160 atoms): 11 to 89 s each on one H200.", "r²SCAN relaxation, 7 runs (160 atoms): 274 to 682 s each on 16 vCPUs (AMD EPYC, Intel Xeon, Intel Xeon 6975P-C).", "r²SCAN single point, with a search for lower electronic states, in the DFT code, 3 runs (160 atoms): 60 to 249 s each on one H200.", "r²SCAN single point, with a search for lower electronic states, in the DFT code, 6 runs (160 atoms): 1,010 to 1,646 s each on 16 vCPUs (AMD EPYC, Intel Xeon).", "PBEsol single point, with a search for lower electronic states, in the DFT code (160 atoms): 554 s on 16 vCPUs (AMD EPYC).", "PBEsol single point, with a search for lower electronic states, in the DFT code, 2 runs (160 atoms): 25 to 104 s each on one H200.", "RPBE single point, with a search for lower electronic states, in the DFT code (160 atoms): 585 s on 16 vCPUs (AMD EPYC).", "RPBE single point, with a search for lower electronic states, in the DFT code, 3 runs (160 atoms): 30 to 57 s each on one H100.", "r²SCAN relaxation, 9 runs (160 to 161 atoms): 47 to 136 s each on one H100.", "r²SCAN single point, with a search for lower electronic states, in the DFT code, 6 runs (160 to 161 atoms): 192 to 345 s each on one H100.", "PBEsol single point, with a search for lower electronic states, in the DFT code, 2 runs (160 atoms): 42 to 44 s each on one H100.", "RPBE single point, with a search for lower electronic states, in the DFT code (160 atoms): 42 s on one H200."]}